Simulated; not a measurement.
{"material": "P6₃/mcm Hf₅Si₃(10-10) on F-43m ZnSe(110)", "family": "metals on semiconductors and insulators", "design": {"substrate": "ZnSe", "film": "Hf5Si3", "fit": 1}, "method": "One abrupt interface between two stoichiometric slabs in vacuum, at 0 K, with the film strained to the substrate. Indices are on the axes of each space group's standard setting. Each crystal was relaxed beforehand in r²SCAN+rVV10 in VASP. The learned potential PET-MAD ranked its faces and endings, and with D3 chose the arrangement, and but for magnetic metals and some other magnets set the film's thinning and inner displacements and each slab's far face, which DFT holds as they are. r²SCAN+rVV10 in our DFT code (PAW, 480 eV, dipole correction) relaxed up to 6 Å on each side of the interface, and the same atoms of each slab alone, for up to three pairs of endings. The values are those of the pair with the highest work of separation less the cost of its two cuts, which is the potential's less what the bare slabs gain in DFT. Band edges are those of the unstrained bulk crystals in HSE06, plus any spin–orbit shift from r²SCAN in VASP, lined up by the atoms' potentials in each slab's middle, and followed to the interface along any field there.", "check_against_measurements": {"summary": "The barriers were compared with published measurements on 249 pairs, whatever face was measured and with a pair's two barriers related by its measured gap, and were 0.45 eV off for electrons and 0.53 for holes (root mean square), with the largest misses on wide gaps. Their differences between two substrates under one metal beat predicting none, though for electrons only narrowly without the gaps of over 5 eV, but those between two metals on one substrate didn't: they were 0.44 eV off against 0.38, though 70% of those measured at 0.2 eV or more had the right sign. The works were compared with those of 62 pairs, mostly from liquid drops on ceramics or glass and then raised by 28% (the median by which the solid metals' calculated surface energies exceed their liquids' measured surface tensions), and were 0.76 J/m² too high on average, most of all on nitrides, SiC and diamond, and their differences were worse than predicting none (1.04 against 0.54 J/m²). The dipole is unchecked. Where two metals' barriers were calculated to differ by 0.65 eV or more, the measured difference was typically a third of that, so a ranking of metals is the calculation's, and may not hold in real contacts. The 25 electron barriers that were calculated at 0.6 eV or less, with 1.5 eV or more for holes, were 0.5 eV too low on average. About a fifth of the library was added after this comparison: most of its magnets, ordered alloys and semimetals, every crystal of over 24 atoms, and those with Pr, Nd or a noble gas. Eleven electron barriers with those metals, seven of them Cr's, were then 0.77 eV off, or 0.43 without Cr on BN, which was 2.2 eV too low. Three more were stopped unfinished.", "properties": {"electron barrier": {"bar": "missed, with an error in a change of substrate of 0.63 eV, against a bar of 0.40 and 1.31 for predicting no change", "least_change_taken_as_resolved": "0.65 eV"}, "hole barrier": {"bar": "missed, with an error in a change of substrate of 0.80 eV, against a bar of 0.40 and 1.71 for predicting no change", "least_change_taken_as_resolved": "0.8 eV"}}, "failed": {"a barrier's change between two metals on one substrate": "an error of 0.44 eV, against a bar of 0.40 and 0.38 for predicting no change", "work of separation": "an error in a change of 1.04 J/m², against a bar of 0.45 and 0.54 for predicting no change"}}, "known_limit": "Against measurements of liquid metals on crystals with a gap, this method's works of separation did worse than predicting no change. They are those of ideal, clean faces, and can be many times the measured ones, above all on diamond, SiC and nitrides. Our DFT code often warns that a k-mesh, which is shifted off Γ, lacks the crystal's symmetry. For 107 bulk crystals with that warning, the HSE06 gaps were within 0.1 eV of VASP's. Its effect on the slabs is untested.", "warnings": ["Nothing tests how far the two crystals would react in time, or whether this interface could be grown. Other faces, endings or oxygen contents can give very different values."], "caution": "Some of these results are doubtful; see the notes after them.", "substrate": {"formula": "ZnSe", "space_group": "F-43m", "lattice_lengths_A": [5.645, 5.645, 5.645], "face": "(110)", "cells_in_the_ending": 1, "outer_planes_before_relaxing": "ZnSe, ZnSe at 2.0 Å", "on_the_relaxed_bare_face": "each element's outermost atom lies at a depth of 0.0 Å for Se and 0.6 Å for Zn", "hse06_gap_eV": 2.34, "r2scan_rvv10_gap_without_spin_orbit_coupling_eV": 1.87, "spin_orbit_coupling_included": true, "bare_ionisation_energy_eV": 6.18, "bare_electron_affinity_eV": 3.83}, "film": {"formula": "Hf5Si3", "space_group": "P6_3/mcm", "lattice_lengths_A": [7.846, 7.846, 5.456], "face": "(10-10)", "cells_in_the_ending": 1, "outer_planes_before_relaxing": "Hf₂, Hf₂ at 0.5 Å, Si₂ at 0.9 Å, Si₂ at 2.4 Å", "on_the_relaxed_bare_face": "each element's outermost atom lies at a depth of 0.0 Å for Hf and 0.5 Å for Si", "note": "The lattice lengths are the unstrained crystal's, and the bare levels the strained film's.", "bare_work_function_eV": 3.65}, "fit": "1 cell of Hf₅Si₃(10-10) on 2 of ZnSe(110), with [0001] along [001], in 45.1 Å² and 72 atoms; the film is strained by +3.5% and +1.8% in the plane and −1.2% along its normal", "values": {"electron_barrier_eV": 0.45, "hole_barrier_eV": 1.89, "work_of_separation_J_per_m2": 2.14, "shortest_distance_across_A": 2.53, "interface_dipole_eV": -0.63}, "standard_errors": {}, "definitions": {"electron_barrier_eV": "The substrate's conduction edge less the Fermi level.", "hole_barrier_eV": "The Fermi level less the substrate's valence edge.", "work_of_separation_J_per_m2": "The energy to part the interface into two relaxed slabs, with the film still strained.", "shortest_distance_across_A": "The shortest distance between an atom of the substrate and one of the film.", "interface_dipole_eV": "How far joining raises the film's levels against the substrate's, from where a common vacuum level puts them."}, "search": ["the learned potential PET-MAD, with D3's dispersion, relaxed 30 placings of 3 pairs of endings, and has a work of separation of 2.29 J/m² for this one", "ZnSe ends, before relaxing and in one cell of its face, in ZnSe, ZnSe at 2.0 Å", "Hf₅Si₃ ends, before relaxing and in one cell of its face, in Hf₂, Hf₂ at 0.5 Å, Si₂ at 0.9 Å, Si₂ at 2.4 Å"], "other_endings": ["in the same DFT with Hf₅Si₃ ending in Hf₂Si₂, Hf₂ at 1.7 Å, Hf₂ at 2.3 Å, Si₂ at 2.7 Å, which ranks 0.78 J/m² behind: electron barrier 1.43 eV, hole barrier 0.91 eV, dipole −1.40 eV and work of separation 1.37 J/m², with a bare work function of 3.87 eV for Hf₅Si₃ and Si–Zn nearest across (its joined cell's furthest atom, of Zn, moved 1.33 Å; less sure, for a rearranged joined cell)", "in the same DFT with Hf₅Si₃ ending in Si₂, Hf₂ at 0.4 Å, Hf₂ at 0.9 Å, Hf₂Si₂ at 2.7 Å, which ranks 0.87 J/m² behind: electron barrier 0.32 eV, hole barrier 2.02 eV, dipole +0.41 eV and work of separation 1.29 J/m², with a bare work function of 4.57 eV for Hf₅Si₃ and Si–Zn nearest across (its joined cell's furthest atom, of Se, moved 1.06 Å; less sure, for charge in r²SCAN's own bands and the start of a reaction or of mixing)"], "bonding": "shortest distance across 2.53 Å (Si–Zn, the film's atom first); contacts within 1.17 times their covalent radii and 0.7 Å of both atoms' shortest: Si–Zn 2.2 per nm² at 2.53 Å, Hf–Se 11.1 per nm² at 2.65–2.78 Å, Hf–Zn 11.1 per nm² at 2.79–3.02 Å", "structure": {"cell_A": [[0.0, 5.645, 0.0], [-7.983, 0.0, 0.0], [0.0, 0.0, 44.8]], "symbols": "Zn Se Zn Se Zn Se Zn Se Zn Se Zn Se Zn Se Zn Se Zn Se Zn Se Zn Se Zn Se Zn Se Zn Se Zn Se Zn Se Zn Se Zn Se Zn Se Zn Se Hf Hf Si Si Hf Hf Hf Hf Si Si Si Si Hf Hf Hf Hf Hf Hf Si Si Hf Hf Hf Hf Si Si Si Si Hf Hf Hf Hf", "substrate_atoms": 40, "positions_from_the_learned_potential_A": [[-2.0, 3.24, 7.22], [-0.0, 4.36, 6.59], [-3.99, 5.63, 8.66], [-2.0, 1.41, 8.76], [-1.99, 2.83, 10.76], [-3.99, 4.25, 10.71], [-3.99, 0.0, 12.73], [-2.0, 1.41, 12.73], [-2.0, 2.82, 14.72], [-3.99, 4.23, 14.72], [-3.99, 0.0, 16.72], [-2.0, 1.41, 16.72], [-2.0, 2.82, 18.71], [-3.99, 4.23, 18.71], [-3.96, 0.0, 20.67], [-2.0, 1.44, 20.73], [-1.95, 2.8, 22.75], [-3.98, 4.2, 22.65], [-4.76, 5.11, 24.75], [-1.79, 1.08, 24.58], [-5.99, 3.24, 7.22], [-3.99, 4.36, 6.59], [-7.98, 5.63, 8.66], [-5.99, 1.41, 8.76], [-5.99, 2.83, 10.76], [-7.98, 4.25, 10.71], [0.0, 0.0, 12.73], [-5.99, 1.41, 12.73], [-5.99, 2.82, 14.72], [0.0, 4.23, 14.72], [0.0, 0.0, 16.72], [-5.99, 1.41, 16.72], [-5.99, 2.82, 18.71], [0.0, 4.23, 18.71], [-0.03, 0.0, 20.69], [-5.99, 1.35, 20.69], [-6.01, 2.88, 22.52], [-7.97, 4.29, 22.73], [-7.64, 5.07, 25.11], [-6.29, 2.17, 24.92], [-7.37, 5.14, 38.16], [-3.77, 2.31, 38.15], [-4.65, 5.13, 38.21], [-6.49, 2.31, 38.21], [-2.57, 5.13, 36.59], [-0.6, 2.31, 36.59], [-5.57, 0.9, 35.98], [-5.57, 3.72, 35.97], [-3.14, 2.31, 35.61], [-0.02, 5.13, 35.61], [-4.0, 5.14, 34.16], [-7.15, 2.31, 34.16], [-1.58, 0.9, 33.77], [-1.58, 3.72, 33.77], [-4.57, 2.31, 33.22], [-6.58, 5.13, 33.22], [-3.56, 5.13, 31.53], [-7.59, 2.31, 31.53], [-0.71, 5.13, 31.53], [-2.46, 2.31, 31.53], [-6.56, 5.11, 29.86], [-4.6, 2.31, 29.88], [-1.6, 0.9, 29.27], [-1.59, 3.72, 29.3], [-7.13, 2.3, 28.89], [-4.02, 5.12, 28.92], [-0.01, 5.11, 27.51], [-3.18, 2.33, 27.46], [-5.56, 0.86, 27.08], [-5.57, 3.71, 27.04], [-0.56, 2.35, 26.56], [-2.6, 5.18, 26.61]], "relaxed_positions_A": [[-2.0, 3.24, 7.22], [-0.0, 4.36, 6.59], [-3.99, 5.63, 8.66], [-2.0, 1.41, 8.76], [-1.99, 2.83, 10.76], [-3.99, 4.25, 10.71], [-3.99, 0.0, 12.73], [-2.0, 1.41, 12.73], [-2.0, 2.82, 14.72], [-3.99, 4.23, 14.72], [-3.99, 0.0, 16.72], [-2.0, 1.41, 16.72], [-2.0, 2.82, 18.71], [-3.99, 4.23, 18.71], [-3.96, -0.0, 20.7], [-2.01, 1.44, 20.72], [-1.96, 2.78, 22.79], [-3.99, 4.19, 22.66], [-4.68, 5.15, 24.78], [-1.76, 1.07, 24.56], [-5.99, 3.24, 7.22], [-3.99, 4.36, 6.59], [-7.98, 5.63, 8.66], [-5.99, 1.41, 8.76], [-5.99, 2.83, 10.76], [-7.98, 4.25, 10.71], [0.0, 0.0, 12.73], [-5.99, 1.41, 12.73], [-5.99, 2.82, 14.72], [0.0, 4.23, 14.72], [0.0, 0.0, 16.72], [-5.99, 1.41, 16.72], [-5.99, 2.82, 18.71], [0.0, 4.23, 18.71], [-0.06, -0.01, 20.72], [-6.0, 1.34, 20.68], [-6.04, 2.89, 22.49], [-8.0, 4.28, 22.73], [-7.34, 5.2, 25.06], [-6.32, 2.22, 24.92], [-7.38, 5.17, 38.19], [-3.78, 2.35, 38.19], [-4.66, 5.16, 38.25], [-6.5, 2.34, 38.25], [-2.57, 5.16, 36.62], [-0.6, 2.34, 36.62], [-5.58, 0.93, 36.01], [-5.58, 3.75, 36.01], [-3.15, 2.34, 35.65], [-0.02, 5.16, 35.65], [-4.0, 5.17, 34.19], [-7.15, 2.34, 34.19], [-1.58, 0.93, 33.8], [-1.58, 3.75, 33.81], [-4.57, 2.34, 33.26], [-6.58, 5.16, 33.26], [-3.56, 5.16, 31.56], [-7.59, 2.34, 31.56], [-0.71, 5.16, 31.56], [-2.46, 2.34, 31.56], [-6.58, 5.15, 29.88], [-4.58, 2.33, 29.91], [-1.6, 0.94, 29.29], [-1.58, 3.75, 29.32], [-7.11, 2.31, 28.93], [-4.03, 5.12, 28.96], [0.0, 5.15, 27.51], [-3.19, 2.39, 27.47], [-5.54, 0.88, 27.06], [-5.57, 3.74, 27.02], [-0.54, 2.32, 26.61], [-2.63, 5.26, 26.65]], "largest_force_eV_per_A": 0.042}, "notes_on_the_results": {"warnings": ["The crystals have begun to react or mix, and the values include that. These atoms have lost at least half of their shortest bonds to their own crystal, and are bonded to the other: 1 Zn of ZnSe (from Se to Hf)."]}, "run_times": ["structure search with the learned potential PET-MAD and D3 (72 atoms): 181 s on 16 vCPUs (Intel Xeon).", "r²SCAN+rVV10 potentials and edges of a bulk crystal in our DFT code (2 atoms): 5 s on 16 vCPUs (Intel Xeon).", "HSE06 band edges of a bulk crystal in our DFT code (2 atoms): 6 s on 16 vCPUs (AMD EPYC).", "r²SCAN+rVV10 relaxation of a slab in our DFT code, 7 runs (32 to 72 atoms): 41 to 563 s each on 16 vCPUs (Intel Xeon).", "r²SCAN+rVV10 single point of a slab in our DFT code, 7 runs (32 to 72 atoms): 37 to 439 s each on 16 vCPUs (AMD EPYC, Intel Xeon)."]}